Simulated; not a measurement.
{"material": "amorphous Si₈₁H₇N₇O₅ at 1.472 g/cm³", "nominal_atomic_percent": {"H": 7.0, "N": 7.0, "O": 5.0, "Si": 81.0}, "how_its_cells_were_made": "Learned potentials, and not DFT, cooled six melts of 100 to 160 atoms. What became of them is those potentials' outcome in so small a cell, and needn't hold for a real film.", "remarks": ["Some of these results are doubtful; see the notes after them."], "no_result": "Its thermal conductivity was to be calculated by the theory of Allen and Feldman, in r²SCAN+rVV10 by the DFT code. Our mean needs 3 amorphous cells with a value, and it had 0.", "notes_on_the_results": {"remarks": ["At this density 6 of the 6 melts ended with a large hole, or with no network that runs through the cell in all three directions, and are left out."]}}